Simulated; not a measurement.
{"film": "amorphous In–Ga–Zn oxide (In:Ga:Zn = 2:1:3)", "defect": "an oxygen vacancy", "series": "Oxygen vacancies in amorphous In–Ga–Zn oxide (In:Ga:Zn = 2:1:3), from site to site", "method": "Plane-wave PAW DFT in our DFT code, at the one k-point (¼, ¼, ¼) and at the film's own fixed lattice. r²SCAN found the structures, with the middle of a smooth cutoff at 330 eV in the searches and then at 540 eV. HSE06, DD-PBE0 and HISS are single points at those structures, at 510 eV. DD-PBE0 has 1/ε∞ = 0.26 of exact exchange, by the film's calculated ε∞, and HISS is a double range-separated hybrid. An even number of electrons was relaxed without spin, and then tested for a lower magnetic state in r²SCAN, but in the hybrids only at saddles with a narrow gap. \"HSE06, relaxed\" is no single point, but has each structure converged again in HSE06. At each charge DFT relaxed starting structures about the site, and for a full shell that stayed there a learned potential proposed more. The lowest form at the site was taken, which needn't be the lowest in the cell. Where hops were searched, it then settled, step by step, into any lower minimum that it reaches with its electrons kept, either over less than 0.2 eV or, if that minimum is no hop away, by a way no higher than its lowest hop. Values are for the settled form unless they say otherwise. A vacancy lies at that O site of the perfect film which is left over when all O are matched to those by the least movement, so it can move while trapped electrons stay on some of the same metals. An ionised one often settles at another site, and its main level then includes that move. Annealing, which wasn't done, would let an ionised one find lower sites and the glass close up further about it, and so raise its levels. A hop moves an O or H by over 1.5 Å to another site, or changes what an H is bonded to. It keeps any trapped electrons at every minimum and saddle on its way, and in r²SCAN has a barrier back of at least 0.15 eV. Its barrier is r²SCAN's highest saddle over the start, with no zero-point energy or correction for images. Where it has several, those within 0.1 eV of that one were tested too, and some lower ones, as where its prefactor is large. Its rate adds the waiting time over any of them that lengthens the wait by a quarter or more in some method. An untested one may still be the slowest. A rate is along that one way, and counts no time in any minimum but the start. A hop's end may fall further. A single hop may be undone, so these aren't the activation energies of diffusion. Climbing-image nudged elastic bands (NEBs) ran towards the likeliest neighbouring minima. A saddle was sought at each hump, and any that converged was relaxed down both sides, until saddles, or NEBs with no hump, joined the two ends, or a few rounds had run. The lowest hops found are given, with each sort of end in turn. Rates are from harmonic transition-state theory with quantum modes and no thermal expansion, times Skodje and Truhlar's tunnelling factor for a parabolic barrier. A prefactor is one saddle's rate divided by exp(−barrier/kT), so it includes the zero-point energy, which the barrier leaves out. Every method's rate has r²SCAN's prefactor, in which any other mode within 15 cm⁻¹ of zero counts as 15. The modes are the whole cell's, at the lower cutoff. Structures and charges are r²SCAN's. In, Ga and Zn count as bonded to O within 2.65, 2.35 and 2.5 Å, and to H within 2.45, 2.2 and 2.25. A bond to O is broken or made if it passes that by 0.15 Å on both sides. Coordinates are in Å from the O, the vacant site, the H or the middle of two H.", "film's_making": "The film is modelled by 7 cubic, periodic and stoichiometric cells of 162 atoms, with no surface and no hydrogen of their own. A learned potential cooled each from a melt, at 10 K/ps from 1,900 to 700 K, at no pressure. 3 more of this film's cells were dropped for beginning to crystallise. r²SCAN relaxed the cells to zero pressure, though a cube keeps a shear stress of about 1 GPa, and aged them: it put a vacancy (neutral, and +2) or a proton at each O, or a hydride beside each metal atom, relaxed, undid that and relaxed again, and kept any form that was over 0.04 eV lower with no O–O or metal–metal bond. A wider search can still find lower ones. A sputtered or ALD film isn't made so, and its structure may differ.", "known_errors": "At 34 sites r²SCAN's search was repeated with twice the effort and another seed. Of their 50 lowest barriers, 37 stayed within 0.05 eV. The rest moved by a median of 24%, and three several-fold, mostly as the defect began in another form. At the full cutoff and with opposite finite differences, 12 hops' r²SCAN prefactors moved by 0.08 of a decade (root mean square; 20%), but the harmonic approximation itself wasn't tested. Converged again in cells eight times as large, in r²SCAN at the lower cutoff, 61 barriers moved by 0.10 eV (root mean square; 12% of their mean), and most where the defect rearranges the film widely. Nine more had saddles whose filled level lay over r²SCAN's conduction edge or within 0.3 eV of it, and at least four of those ionised. Even with their electrons kept at the defect, the nine fell by 25% on average (17% in HSE06 at those structures), and two by over 75%. At the same structures, 31 r²SCAN barriers differed in VASP by 0.05 eV (root mean square; 6%). Against the RPA at the same structures, 36 barriers of defects with H were on average 12% lower in r²SCAN, and 7 to 8% in HSE06 and DD-PBE0, while HISS's scattered by 12%. For 24 of bare vacancies, the root mean square difference was 5% in HSE06 and DD-PBE0, 10% in r²SCAN and 14% in HISS. ", "lab_check": "We found no measured barrier or rate that is known to be this defect's, so these values are unchecked. Models of films' anneals and transistors' drift that were built on like calculations have missed their tests against measurements.", "cell": {"atoms": "In24 Ga12 Zn36 O90", "side_Å": 12.56, "film's_density_g/cm³": 6.06}, "site": "cell 6, site 121 (In2Zn), an O that was chosen at random, apart from its cell's others, but its defect then led to a lower form of the cell, in which it needn't be a typical one", "charges": [{"charge": "+2", "start": {"vacant_O_site_in_the_perfect_film": {"its_metals_(and_how_many_O_each_has)": "Zn at 1.91 Å (4 O), In at 2.10 Å (5 O), In at 2.11 Å (6 O)", "Bader_charge_e": -1.29, "electron's_potential_energy_over_the_mean_at_O_eV": 0.31}}, "search": "12 relaxations at neighbouring places, 23 NEBs and 22 saddles", "hops": [{"hop": "the vacancy moves", "saddles_on_the_way": 1, "film's_change": {"furthest_move": "O by 3.05 Å", "move_over_0.5_Å": "5 O, 3 Zn and 1 In", "bonds_broken": "3 In–O, 1 Ga–O and 6 Zn–O", "bonds_made": "3 In–O and 4 Zn–O"}, "saddle": {"its_unstable_mode_moves_most": "O", "moving_O's_metals": "Ga at 1.86 Å (5 O), Zn at 2.09 Å (4 O), In at 2.36 Å (6 O), In at 2.37 Å (5 O)", "atoms_within_3.5_Å_of_the_moving_O_xyz": "O 0.00 0.00 0.00; Ga 1.41 -0.24 1.20; Zn -0.48 -2.04 -0.03; In -2.09 0.11 -1.08; In 0.02 2.35 0.28; O 1.94 1.63 0.84; O 0.69 -2.16 1.48; O -1.99 1.85 0.40; O -0.87 1.36 -2.24; O -1.28 -1.84 -1.71; Zn -2.03 0.60 1.93; O 0.86 0.48 2.86; In 0.94 0.76 -2.90; O -3.15 -0.70 0.68; O 2.73 0.88 -1.89", "imaginary_wavenumber_cm⁻¹": 68}, "end": {"metals_about_the_emptied_site": "In2GaZn2"}, "end_over_the_start_eV": {"r²SCAN": -1.06, "HSE06": -0.97, "DD-PBE0": -0.96, "HISS": -0.88, "HSE06, relaxed": -0.96}, "barrier_eV": {"r²SCAN": 0.28, "HSE06": 0.36, "DD-PBE0": 0.37, "HISS": 0.46, "HSE06, relaxed": 0.38}, "barrier's_range_across_methods": {"eV": 0.18, "percent_of_their_mean": 50}, "zero-point_change_eV": -0.04, "rates": {"100 °C": {"prefactor_THz": 39.0, "log10_of_the_rate_per_second": {"r²SCAN": 9.9, "HSE06": 8.7, "DD-PBE0": 8.5, "HISS": 7.4, "HSE06, relaxed": 8.5}, "range_in_decades": 2.5}, "250 °C": {"prefactor_THz": 36.0, "log10_of_the_rate_per_second": {"r²SCAN": 10.9, "HSE06": 10.0, "DD-PBE0": 10.0, "HISS": 9.1, "HSE06, relaxed": 9.9}, "range_in_decades": 1.8}, "400 °C": {"prefactor_THz": 34.0, "log10_of_the_rate_per_second": {"r²SCAN": 11.5, "HSE06": 10.8, "DD-PBE0": 10.7, "HISS": 10.1, "HSE06, relaxed": 10.7}, "range_in_decades": 1.4}}}, {"hop": "the vacancy moves", "saddles_on_the_way": 3, "at_the_highest": "a rearrangement on the way", "film's_change": {"furthest_move": "O by 2.40 Å", "move_over_0.5_Å": "5 O and 5 Zn", "bonds_broken": "9 Zn–O", "bonds_made": "8 Zn–O"}, "saddle": {"its_unstable_mode_moves_most": "Zn", "moving_O's_metals": "Ga at 1.84 Å (4 O), Zn at 1.87 Å (3 O), In at 2.22 Å (6 O)", "atoms_within_3.5_Å_of_the_moving_O_xyz": "O 0.00 0.00 0.00; Ga -0.88 1.45 0.69; Zn -0.40 -0.88 -1.60; In 2.05 -0.69 0.49; Zn -1.03 -2.53 0.41; Zn 1.71 1.71 -1.52; O 1.52 -1.41 -1.98; O 2.54 1.38 0.22; O -2.51 0.90 1.41; O 1.35 -2.65 0.69; O 0.07 2.33 2.01; O -1.29 2.93 -0.38; O -0.97 -2.06 2.32; O -2.85 -1.54 -0.65; O 0.26 1.87 -2.80; O 2.03 -0.33 2.73", "imaginary_wavenumber_cm⁻¹": 47}, "end": {"metals_about_the_emptied_site": "InGaZn2"}, "end_over_the_start_eV": {"r²SCAN": 0.31, "HSE06": 0.4, "DD-PBE0": 0.42, "HISS": 0.6, "HSE06, relaxed": 0.39}, "barrier_eV": {"r²SCAN": 0.46, "HSE06": 0.56, "DD-PBE0": 0.57, "HISS": 0.73, "HSE06, relaxed": 0.55}, "barrier's_range_across_methods": {"eV": 0.27, "percent_of_their_mean": 47}, "zero-point_change_eV": -0.07, "other_saddles_that_slow_it": [{"over_r²SCAN's_highest_eV": {"r²SCAN": -0.04, "HSE06": -0.14, "DD-PBE0": -0.14, "HISS": -0.2}, "imaginary_wavenumber_cm⁻¹": 35, "zero-point_change_eV": -0.05, "prefactor_THz": {"100 °C": 58.0, "250 °C": 50.0, "400 °C": 47.0}}, {"over_r²SCAN's_highest_eV": {"r²SCAN": -0.08, "HSE06": -0.24, "DD-PBE0": -0.24, "HISS": -0.38}, "imaginary_wavenumber_cm⁻¹": 39, "zero-point_change_eV": -0.01, "prefactor_THz": {"100 °C": 4.8, "250 °C": 4.7, "400 °C": 4.7}}], "rates": {"100 °C": {"prefactor_THz": 140.0, "log10_of_the_rate_per_second": {"r²SCAN": 7.3, "HSE06": 6.6, "DD-PBE0": 6.4, "HISS": 4.2, "HSE06, relaxed": 6.8}, "range_in_decades": 3.0}, "250 °C": {"prefactor_THz": 110.0, "log10_of_the_rate_per_second": {"r²SCAN": 8.8, "HSE06": 8.6, "DD-PBE0": 8.5, "HISS": 7.0, "HSE06, relaxed": 8.7}, "range_in_decades": 1.9}, "400 °C": {"prefactor_THz": 99.0, "log10_of_the_rate_per_second": {"r²SCAN": 9.7, "HSE06": 9.6, "DD-PBE0": 9.6, "HISS": 8.5, "HSE06, relaxed": 9.7}, "range_in_decades": 1.3}}, "notes": ["Its rates count the other saddles given too, while the barrier and the prefactor beside them are those of r²SCAN's highest alone. A height over it is from single points at both saddles, as the search left them, with spin tested only at a narrow gap. Relaxed HSE06 takes HSE06's."]}, {"hop": "the vacancy moves", "saddles_on_the_way": 1, "film's_change": {"furthest_move": "O by 2.71 Å", "move_over_0.5_Å": "4 O and 4 Zn", "bonds_broken": "2 In–O, 1 Ga–O and 6 Zn–O", "bonds_made": "2 In–O, 1 Ga–O and 6 Zn–O"}, "saddle": {"its_unstable_mode_moves_most": "Zn", "moving_O's_metals": "Zn at 1.99 Å (5 O), Zn at 2.00 Å (4 O), In at 2.11 Å (5 O), Zn at 2.43 Å (5 O)", "atoms_within_3.5_Å_of_the_moving_O_xyz": "O 0.00 0.00 0.00; Zn 0.96 0.47 1.68; Zn -0.23 -1.99 0.02; In 0.77 0.60 -1.87; Zn -2.02 1.21 0.59; O -2.19 -1.74 0.11; O -1.14 1.27 2.33; O -1.21 -0.31 -2.70; O 2.49 1.57 -0.87; O 2.74 -0.53 1.30; Ga 2.84 -1.16 -0.49; O 1.94 -1.11 -2.19; In -1.63 -0.88 2.53; O 0.43 -0.87 3.01; O 1.24 2.38 2.07; Zn -2.09 -1.93 -1.90; O -0.42 -3.04 -1.66; O -2.95 1.59 -1.01", "imaginary_wavenumber_cm⁻¹": 52}, "end": {"metals_about_the_emptied_site": "In3Zn"}, "end_over_the_start_eV": {"r²SCAN": -1.15, "HSE06": -0.98, "DD-PBE0": -0.97, "HISS": -0.79, "HSE06, relaxed": -1.0}, "barrier_eV": {"r²SCAN": 0.51, "HSE06": 0.63, "DD-PBE0": 0.64, "HISS": 0.75, "HSE06, relaxed": 0.62}, "barrier's_range_across_methods": {"eV": 0.24, "percent_of_their_mean": 38}, "zero-point_change_eV": -0.05, "rates": {"100 °C": {"prefactor_THz": 110.0, "log10_of_the_rate_per_second": {"r²SCAN": 7.1, "HSE06": 5.5, "DD-PBE0": 5.4, "HISS": 3.9, "HSE06, relaxed": 5.7}, "range_in_decades": 3.2}, "250 °C": {"prefactor_THz": 97.0, "log10_of_the_rate_per_second": {"r²SCAN": 9.0, "HSE06": 7.9, "DD-PBE0": 7.8, "HISS": 6.7, "HSE06, relaxed": 8.1}, "range_in_decades": 2.3}, "400 °C": {"prefactor_THz": 91.0, "log10_of_the_rate_per_second": {"r²SCAN": 10.1, "HSE06": 9.2, "DD-PBE0": 9.2, "HISS": 8.3, "HSE06, relaxed": 9.3}, "range_in_decades": 1.8}}}]}, {"charge": "0", "start": {"vacant_O_site_in_the_perfect_film": {"its_metals_(and_how_many_O_each_has)": "Zn at 1.91 Å (4 O), In at 2.10 Å (5 O), In at 2.11 Å (6 O)", "Bader_charge_e": -1.29, "electron's_potential_energy_over_the_mean_at_O_eV": 0.31}, "trapped_electrons": {"of_the_highest_filled_level": "Zn with 3 O has 20% (and gains 0.52 e), In with 5 O has 14% (and gains 0.49 e)", "closest_of_those_metals": "Zn–In at 2.62 Å, against 3.43 in the perfect film"}}, "search": "13 relaxations at neighbouring places, 16 NEBs and 19 saddles", "ionising": "It can give electrons to the conduction band. In r²SCAN the lowest such way found has its top 0.32 eV over the start. That is only an upper bound, and has no rate, since the band lies well over its true edge at this k-point.", "hops": "None with a converged saddle and its electrons trapped all the way was found within about 3.5 eV, which doesn't show that there is none."}], "note_on_the_runs": "A run of rough relaxations has up to four, with the time of all and the steps of the longest.", "run_times": ["rough r²SCAN relaxations of a search, in our DFT code, 7 runs (161 atoms): 55 to 415 s each on 8 vCPUs (AMD EPYC).", "rough r²SCAN bands, with their saddles and descents, in our DFT code, 78 runs (161 atoms): 104 to 2,313 s each on 8 vCPUs (AMD EPYC, Intel Xeon).", "rough r²SCAN relaxations of a search, in our DFT code, 7 runs (161 atoms): 51 to 1,205 s each on 4 vCPUs (AMD EPYC, Intel Xeon).", "rough r²SCAN bands, with their saddles and descents, in our DFT code, 9 runs (161 atoms): 235 to 1,563 s each on 4 vCPUs (AMD EPYC, Intel Xeon).", "r²SCAN saddle search and single point, in our DFT code, 4 runs (161 atoms): 277 to 381 s each on 8 vCPUs (Intel Xeon).", "single points in HSE06, DD-PBE0, HISS, with the search for lower states, in our DFT code, 6 runs (161 atoms): 38 to 63 s each on one H100.", "HSE06 saddle search and single point, in our DFT code, 3 runs (161 atoms): 29 to 57 s each on one H100.", "r²SCAN relaxation and single point, in our DFT code, 3 runs (161 atoms): 351 to 450 s each on 8 vCPUs (Intel Xeon).", "HSE06 relaxation and single point, in our DFT code, 3 runs (161 atoms): 22 to 35 s each on one H100.", "the whole cell's rough r²SCAN force constants, by finite differences, in our DFT code, 6 runs (161 atoms): 169 to 226 s each on one H100.", "single points in r²SCAN, HSE06, DD-PBE0, HISS, with the search for lower states, in our DFT code, 3 runs (161 atoms): 38 to 39 s each on one H100."]}